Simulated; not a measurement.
{"series": "Selective deposition: Hf(NMe₂)₄ [tetrakis(dimethylamido)hafnium] on a layer of each inhibitor on TiN(111), with a full layer of O in the places of the next N, and H on one O in three", "what_changes": "the inhibitor", "about": "These values are gathered from the members' own records, and the series may have further members that aren't given here. A pair of members is compared in the methods that have both. The methods disagree on it if two put it in opposite orders, each by more than any stated margin, and it's otherwise too close to tell if one is within that margin. Signs are counted likewise. A percentage is null where the mean size is within the margin. Agreement between methods doesn't show that they're right.", "quantities": [{"quantity": "the whole precursor's adsorption energy on the full layer, in eV", "methods_and_checks": ["Plane-wave PAW DFT on slabs in the DFT code. Learned potentials proposed the structures, r²SCAN+rVV10 converged them, and any other method is a single point on those. Energies have no zero-point terms. Each member has the fastest of its searched reactions, by transition-state theory at 250 °C and 10 Pa, so the sort can change along the series. A product can fall back until its by-product leaves, or until a further step uses it up, which is assumed to take a second. An H atom that splits off an arriving molecule on a metal is assumed not to return. The layer is one packing in a small periodic cell, on an ideal slab, and a missing molecule repeats in every cell. A real layer has a range of gaps, and boundaries and dirt, and can spread aside to make room. A co-reactant can also change it, as by hydrolysing a silane's remaining ligands. So these numbers don't say whether a real film grows. No barrier in a layer has been checked against a measurement. Forty cases on layers were searched again, from another seed and with twice the effort. In r²SCAN+rVV10, 76 bound states moved by 0.06 eV on average (5% of the binding), and three were lower by 0.2 to 0.9 eV. 126 reactions' tops moved by 0.15 eV (13% of their mean distance from the gas's level): 12 were lower by 0.2 to 1.3 eV, and 14 higher by 0.2 to 1.0. So the fastest rate at 250 °C moved over a hundredfold on 17 of 75 faces. Both searches share their potentials and their rules for sites, and can miss the same path. These are calculated steps on ideal slabs, and no forecast of whether or where a film grows, even where the methods agree. A rule that we built on such steps called 22 of 50 published cases of selective deposition rightly (44%), where always saying “no selectivity” gets 25. Our oxidised TiN ends in a closed, ordered layer, in which each O is bonded to three Ti, with no terminal OH or open Ti. In r²SCAN+rVV10 at 250 °C, eight inhibitors reacted 3 to 26 decades more slowly on it than on our amorphous TiO₂, so a real, disordered oxide on TiN may be far more reactive."], "members": [{"member": "Si(nPr)(OMe)₃ [trimethoxy(propyl)silane]", "r²SCAN+rVV10": -0.99, "rev-vdW-DF2": -0.8, "optB88-vdW": -1.22}]}, {"quantity": "the energy of the fastest reaction's top on the full layer, from the reactants, in eV", "methods_and_checks": ["Plane-wave PAW DFT on slabs in the DFT code. Learned potentials proposed the structures, r²SCAN+rVV10 converged them, and any other method is a single point on those. Energies have no zero-point terms. Each member has the fastest of its searched reactions, by transition-state theory at 250 °C and 10 Pa, so the sort can change along the series. A product can fall back until its by-product leaves, or until a further step uses it up, which is assumed to take a second. An H atom that splits off an arriving molecule on a metal is assumed not to return. The layer is one packing in a small periodic cell, on an ideal slab, and a missing molecule repeats in every cell. A real layer has a range of gaps, and boundaries and dirt, and can spread aside to make room. A co-reactant can also change it, as by hydrolysing a silane's remaining ligands. So these numbers don't say whether a real film grows. No barrier in a layer has been checked against a measurement. Forty cases on layers were searched again, from another seed and with twice the effort. In r²SCAN+rVV10, 76 bound states moved by 0.06 eV on average (5% of the binding), and three were lower by 0.2 to 0.9 eV. 126 reactions' tops moved by 0.15 eV (13% of their mean distance from the gas's level): 12 were lower by 0.2 to 1.3 eV, and 14 higher by 0.2 to 1.0. So the fastest rate at 250 °C moved over a hundredfold on 17 of 75 faces. Both searches share their potentials and their rules for sites, and can miss the same path. These are calculated steps on ideal slabs, and no forecast of whether or where a film grows, even where the methods agree. A rule that we built on such steps called 22 of 50 published cases of selective deposition rightly (44%), where always saying “no selectivity” gets 25. Our oxidised TiN ends in a closed, ordered layer, in which each O is bonded to three Ti, with no terminal OH or open Ti. In r²SCAN+rVV10 at 250 °C, eight inhibitors reacted 3 to 26 decades more slowly on it than on our amorphous TiO₂, so a real, disordered oxide on TiN may be far more reactive."], "members": [{"member": "Si(nPr)(OMe)₃ [trimethoxy(propyl)silane]", "note": "O–H* + Hf(NMe₂)₄ → O–Hf(NMe₂)₃* + HNMe₂. Somewhere on its path other bonds changed too, or an inhibitor was pushed up.", "r²SCAN+rVV10": 1.52, "rev-vdW-DF2": 1.87, "optB88-vdW": 1.34}]}, {"quantity": "the whole precursor's adsorption energy on the layer with one molecule missing, in eV", "methods_and_checks": ["Plane-wave PAW DFT on slabs in the DFT code. Learned potentials proposed the structures, r²SCAN+rVV10 converged them, and any other method is a single point on those. Energies have no zero-point terms. Each member has the fastest of its searched reactions, by transition-state theory at 250 °C and 10 Pa, so the sort can change along the series. A product can fall back until its by-product leaves, or until a further step uses it up, which is assumed to take a second. An H atom that splits off an arriving molecule on a metal is assumed not to return. The layer is one packing in a small periodic cell, on an ideal slab, and a missing molecule repeats in every cell. A real layer has a range of gaps, and boundaries and dirt, and can spread aside to make room. A co-reactant can also change it, as by hydrolysing a silane's remaining ligands. So these numbers don't say whether a real film grows. No barrier in a layer has been checked against a measurement. Forty cases on layers were searched again, from another seed and with twice the effort. In r²SCAN+rVV10, 76 bound states moved by 0.06 eV on average (5% of the binding), and three were lower by 0.2 to 0.9 eV. 126 reactions' tops moved by 0.15 eV (13% of their mean distance from the gas's level): 12 were lower by 0.2 to 1.3 eV, and 14 higher by 0.2 to 1.0. So the fastest rate at 250 °C moved over a hundredfold on 17 of 75 faces. Both searches share their potentials and their rules for sites, and can miss the same path. These are calculated steps on ideal slabs, and no forecast of whether or where a film grows, even where the methods agree. A rule that we built on such steps called 22 of 50 published cases of selective deposition rightly (44%), where always saying “no selectivity” gets 25. Our oxidised TiN ends in a closed, ordered layer, in which each O is bonded to three Ti, with no terminal OH or open Ti. In r²SCAN+rVV10 at 250 °C, eight inhibitors reacted 3 to 26 decades more slowly on it than on our amorphous TiO₂, so a real, disordered oxide on TiN may be far more reactive."], "members": [{"member": "Si(nPr)(OMe)₃ [trimethoxy(propyl)silane]", "r²SCAN+rVV10": -1.02, "rev-vdW-DF2": -0.9, "optB88-vdW": -1.3}]}]}